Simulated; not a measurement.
{"material": "Cmcm MgTi₂O₅(001) on R-3m YOF(0001)", "family": "junctions of semiconductors and insulators", "design": {"substrate": "YOF", "film": "MgTi2O5", "fit": 1}, "method": "One abrupt interface between two stoichiometric slabs in vacuum, at 0 K, with the film strained to the substrate. Indices are on the axes of each space group's standard setting. Each crystal was relaxed beforehand in r²SCAN+rVV10 in VASP. The learned potential PET-MAD ranked its faces and endings, and with D3 chose the arrangement, and but for magnetic metals and some other magnets set the film's thinning and inner displacements and each slab's far face, which DFT holds as they are. r²SCAN+rVV10 in our DFT code (PAW, 480 eV, dipole correction) relaxed up to 6 Å on each side of the interface, and the same atoms of each slab alone, for up to three pairs of endings. The values are those of the pair with the highest work of separation less the cost of its two cuts, which is the potential's less what the bare slabs gain in DFT. Band edges are those of the unstrained bulk crystals in HSE06, plus any spin–orbit shift from r²SCAN in VASP, lined up by the atoms' potentials in each slab's middle, and followed to the interface along any field there.", "check_against_measurements": {"summary": "The valence offsets were compared with published measurements on 103 pairs, whatever face was measured, and the conduction offsets on 40, many of them derived from measured gaps. They were 0.91 and 0.93 eV off (root mean square). Half of the valence offsets were within 0.38 eV, but 19 missed by over 1 eV, and the worst by 3.9 eV. Sorted afterwards, those with a face that is said to be made neutral by a partly filled plane, or with a warning of a field, did no better than predicting no change, and those with a gap of over 6 eV were about 1.2 eV off. The work and the dipole are unchecked. About a fifth of the library was added after this comparison: most of its magnets, ordered alloys and semimetals, every crystal of over 24 atoms, and those with Pr, Nd or a noble gas.", "properties": {"valence offset": {"bar": "missed, with a mean error in a change of 0.92 eV, against a bar of 0.35 and 1.76 for predicting no change", "least_change_taken_as_resolved": "0.95 eV"}, "conduction offset": {"bar": "missed, with a mean error in a change of 0.70 eV, against a bar of 0.35 and 1.42 for predicting no change", "least_change_taken_as_resolved": "0.95 eV"}}}, "known_limit": "Our DFT code often warns that a k-mesh, which is shifted off Γ, lacks the crystal's symmetry. For 107 bulk crystals with that warning, the HSE06 gaps were within 0.1 eV of VASP's. Its effect on the slabs is untested.", "warnings": ["Nothing tests how far the two crystals would react in time, or whether this interface could be grown. Other faces, endings or oxygen contents can give very different values."], "substrate": {"formula": "YOF", "space_group": "R-3m", "lattice_lengths_A": [3.786, 3.786, 18.832], "face": "(0001)", "cells_in_the_ending": 1, "outer_planes_before_relaxing": "F, Y at 1.0 Å, O at 1.6 Å", "on_the_relaxed_bare_face": "each element's outermost atom lies at a depth of 0.0 Å for F, 1.1 Å for Y and 1.6 Å for O", "hse06_gap_eV": 6.66, "r2scan_rvv10_gap_without_spin_orbit_coupling_eV": 5.47, "spin_orbit_coupling_included": true, "bare_ionisation_energy_eV": 7.53, "bare_electron_affinity_eV": 0.87}, "film": {"formula": "MgTi2O5", "space_group": "Cmcm", "lattice_lengths_A": [3.732, 9.705, 9.969], "face": "(001)", "cells_in_the_ending": 1, "outer_planes_before_relaxing": "MgO, O at 1.4 Å, TiO at 1.8 Å", "on_the_relaxed_bare_face": "each element's outermost atom lies at a depth of 0.0 Å for O, 0.1 Å for Mg and 1.7 Å for Ti", "note": "The lattice lengths are the unstrained crystal's, and the bare levels the strained film's.", "hse06_gap_eV": 4.45, "r2scan_rvv10_gap_without_spin_orbit_coupling_eV": 3.23, "spin_orbit_coupling_included": false, "bare_ionisation_energy_eV": 6.28, "bare_electron_affinity_eV": 1.83}, "fit": "4 cells of MgTi₂O₅(001) on 6 of YOF(0001), with [100] along [1-210], in 74.5 Å² and 236 atoms; the film is strained by +1.5% and +1.4% in the plane and −0.9% along its normal", "values": {"valence_offset_eV": 0.86, "conduction_offset_eV": -1.35, "work_of_separation_J_per_m2": 0.63, "shortest_distance_across_A": 1.96, "interface_dipole_eV": -0.39, "alignment": "straddling (type I), with the lower conduction edge in MgTi₂O₅ and the higher valence edge in MgTi₂O₅"}, "standard_errors": {"valence_offset_eV": 0.39, "conduction_offset_eV": 0.39, "interface_dipole_eV": 0.51, "shortest_distance_across_A": 0.07}, "definitions": {"valence_offset_eV": "The film's valence edge less the substrate's.", "conduction_offset_eV": "The film's conduction edge less the substrate's.", "work_of_separation_J_per_m2": "The energy to part the interface into two relaxed slabs, with the film still strained.", "shortest_distance_across_A": "The shortest distance between an atom of the substrate and one of the film.", "interface_dipole_eV": "How far joining raises the film's levels against the substrate's, from where a common vacuum level puts them.", "standard_errors": "Rough allowances for tied endings, a field in a slab, charge in r²SCAN's bands or a semimetal's gap on the k-mesh. They aren't statistical, and leave out the method's own error."}, "search": ["the learned potential PET-MAD, with D3's dispersion, relaxed 32 placings of 2 pairs of endings, and has a work of separation of 0.78 J/m² for this one", "YOF ends, before relaxing and in one cell of its face, in F, Y at 1.0 Å, O at 1.6 Å", "MgTi₂O₅ ends, before relaxing and in one cell of its face, in MgO, O at 1.4 Å, TiO at 1.8 Å"], "other_endings": ["in the same DFT with MgTi₂O₅ ending in O, TiO at 0.5 Å, TiO at 1.8 Å, O at 2.3 Å, which ranks 0.01 J/m² behind: valence offset +0.08 eV, conduction offset −2.13 eV, dipole +0.62 eV and work of separation 0.63 J/m², with a bare ionisation energy of 8.08 eV for MgTi₂O₅ and Ti–F nearest across (its joined cell's furthest atom, of F, moved 0.80 Å)", "another pair of endings ties with the first, in this ranking or in the potential's alone, so its values could have come first"], "bonding": "shortest distance across 1.96 Å (Mg–F, the film's atom first); contacts within 1.17 times their covalent radii and 0.7 Å of both atoms' shortest: Mg–F 5.4 per nm² at 1.96–2.03 Å, O–Y 5.4 per nm² at 2.79–2.93 Å", "structure": {"cell_A": [[3.786, 0.0, 0.0], [0.0, 19.673, 0.0], [0.0, 0.0, 51.2]], "symbols": "F Y O O Y F F Y O O Y F F Y O O Y F F Y O O Y F F Y O O Y F F Y O O Y F F Y O O Y F F Y O O Y F F Y O O Y F F Y O O Y F F Y O O Y F F Y O O Y F F Y O O Y F F Y O O Y F F Y O O Y F F Y O O Y F F Y O O Y F F Y O O Y F O Ti O O Ti O Mg O O Ti O O Ti O Mg O O Ti O O Ti O Mg O O Ti O O Ti O Mg O O Ti O O Ti O Mg O O Ti O O Ti O Mg O O Ti O O Ti O Mg O O Ti O O Ti O Mg O O Ti O O Ti O Mg O O Ti O O Ti O Mg O O Ti O O Ti O Mg O O Ti O O Ti O Mg O O Ti O O Ti O Mg O O Ti O O Ti O Mg O O Ti O O Ti O Mg O O Ti O O Ti O Mg O", "substrate_atoms": 108, "positions_from_the_learned_potential_A": [[1.9, 1.1, 6.75], [0.0, 2.19, 7.81], [0.0, 0.0, 8.38], [0.0, 2.19, 10.07], [1.89, 3.28, 10.63], [1.89, 1.09, 11.69], [1.89, 3.28, 13.05], [1.89, 1.09, 14.09], [0.0, 2.19, 14.65], [1.89, 1.09, 16.36], [0.0, 2.19, 16.92], [0.0, 0.0, 17.97], [0.09, 2.16, 19.38], [2.0, 3.25, 20.38], [2.04, 1.05, 21.01], [2.07, 3.22, 22.6], [2.12, 1.12, 23.31], [0.37, 2.41, 24.31], [0.0, 4.38, 6.75], [1.89, 5.46, 7.81], [1.89, 3.28, 8.38], [1.89, 5.47, 10.07], [3.79, 6.56, 10.63], [0.0, 4.37, 11.69], [3.79, 6.56, 13.05], [0.0, 4.37, 14.09], [1.89, 5.46, 14.65], [3.79, 4.37, 16.36], [1.89, 5.46, 16.92], [1.89, 3.28, 17.97], [1.93, 5.48, 19.36], [3.76, 6.58, 20.35], [0.11, 4.39, 20.92], [3.72, 6.59, 22.62], [0.11, 4.41, 23.12], [1.97, 5.37, 24.11], [1.9, 7.65, 6.75], [0.0, 8.74, 7.81], [0.0, 6.56, 8.38], [0.0, 8.74, 10.07], [1.89, 9.84, 10.63], [1.89, 7.65, 11.69], [1.89, 9.84, 13.05], [1.89, 7.65, 14.09], [0.0, 8.74, 14.65], [1.89, 7.65, 16.36], [0.0, 8.74, 16.92], [0.0, 6.56, 17.97], [3.73, 8.74, 19.35], [1.76, 9.84, 20.42], [1.85, 7.68, 20.97], [1.66, 9.84, 22.8], [1.77, 7.6, 23.22], [3.41, 8.61, 24.5], [0.0, 10.93, 6.75], [1.89, 12.02, 7.81], [1.89, 9.84, 8.38], [1.89, 12.02, 10.07], [3.79, 13.12, 10.63], [0.0, 10.93, 11.69], [3.79, 13.12, 13.05], [0.0, 10.93, 14.09], [1.89, 12.02, 14.65], [3.79, 10.93, 16.36], [1.89, 12.02, 16.92], [1.89, 9.84, 17.97], [1.8, 12.0, 19.38], [3.67, 13.09, 20.38], [3.63, 10.88, 21.01], [3.6, 13.06, 22.59], [3.55, 10.95, 23.3], [1.51, 12.24, 24.31], [1.9, 14.21, 6.75], [0.0, 15.3, 7.81], [0.0, 13.12, 8.38], [0.0, 15.3, 10.07], [1.89, 16.39, 10.63], [1.89, 14.21, 11.69], [1.89, 16.39, 13.05], [1.89, 14.21, 14.09], [0.0, 15.3, 14.65], [1.89, 14.21, 16.36], [0.0, 15.3, 16.92], [0.0, 13.12, 17.97], [3.75, 15.32, 19.36], [1.92, 16.42, 20.36], [1.78, 14.23, 20.92], [1.96, 16.43, 22.63], [1.78, 14.24, 23.12], [3.7, 15.19, 24.11], [0.0, 17.49, 6.75], [1.89, 18.58, 7.81], [1.89, 16.39, 8.38], [1.89, 18.58, 10.07], [3.79, 0.0, 10.63], [0.0, 17.49, 11.69], [3.79, 19.67, 13.05], [0.0, 17.49, 14.09], [1.89, 18.58, 14.65], [3.79, 17.49, 16.36], [1.89, 18.58, 16.92], [1.89, 16.39, 17.97], [1.94, 18.58, 19.36], [0.13, 19.67, 20.43], [0.04, 17.51, 20.98], [0.23, 0.01, 22.81], [0.12, 17.43, 23.23], [2.25, 18.45, 24.5], [2.83, 9.1, 44.45], [0.93, 5.84, 43.78], [2.83, 6.39, 43.93], [0.94, 7.68, 42.74], [2.83, 8.12, 42.82], [0.94, 5.03, 42.17], [0.94, 6.58, 40.83], [2.83, 7.39, 40.89], [0.94, 5.06, 39.53], [2.83, 8.23, 39.06], [0.94, 7.7, 39.01], [2.83, 6.45, 37.79], [0.94, 5.92, 37.74], [2.83, 9.1, 37.27], [2.83, 7.61, 35.93], [0.94, 6.78, 35.93], [2.83, 9.1, 34.59], [0.94, 5.92, 34.12], [2.83, 6.45, 34.08], [0.94, 7.7, 32.85], [2.83, 8.23, 32.81], [0.94, 5.06, 32.33], [0.99, 6.53, 30.96], [2.88, 7.36, 31.02], [1.0, 5.06, 29.6], [2.94, 8.23, 29.22], [1.04, 7.7, 29.15], [2.97, 6.42, 27.93], [1.07, 5.94, 27.74], [2.94, 9.09, 27.43], [3.07, 7.61, 26.22], [1.16, 6.94, 26.13], [2.83, 18.94, 44.45], [0.93, 15.67, 43.78], [2.83, 16.23, 43.93], [0.94, 17.52, 42.74], [2.83, 17.96, 42.82], [0.94, 14.87, 42.17], [0.94, 16.42, 40.83], [2.83, 17.23, 40.89], [0.94, 14.89, 39.53], [2.83, 18.07, 39.06], [0.94, 17.54, 39.01], [2.83, 16.29, 37.79], [0.94, 15.76, 37.74], [2.83, 18.93, 37.27], [2.83, 17.44, 35.93], [0.94, 16.61, 35.93], [2.83, 18.93, 34.59], [0.94, 15.76, 34.12], [2.83, 16.29, 34.08], [0.94, 17.54, 32.85], [2.83, 18.07, 32.81], [0.94, 14.89, 32.33], [0.88, 16.37, 30.96], [2.78, 17.19, 31.02], [0.87, 14.89, 29.6], [2.71, 18.07, 29.22], [0.83, 17.54, 29.14], [2.69, 16.26, 27.93], [0.81, 15.78, 27.74], [2.72, 18.92, 27.43], [2.59, 17.44, 26.22], [0.72, 16.78, 26.13], [0.93, 4.19, 44.45], [2.83, 0.92, 43.78], [0.94, 1.47, 43.93], [2.83, 2.76, 42.74], [0.94, 3.2, 42.82], [2.83, 0.12, 42.17], [2.83, 1.66, 40.83], [0.94, 2.47, 40.89], [2.83, 0.14, 39.53], [0.94, 3.32, 39.06], [2.83, 2.79, 39.01], [0.94, 1.53, 37.79], [2.83, 1.0, 37.74], [0.94, 4.18, 37.27], [0.94, 2.69, 35.93], [2.83, 1.86, 35.93], [0.94, 4.18, 34.59], [2.83, 1.0, 34.12], [0.94, 1.53, 34.08], [2.83, 2.79, 32.85], [0.94, 3.31, 32.81], [2.83, 0.14, 32.33], [2.78, 1.64, 30.98], [0.88, 2.49, 31.0], [2.64, 0.12, 29.7], [0.87, 3.34, 29.18], [2.73, 2.81, 29.13], [0.75, 1.5, 28.02], [2.63, 1.01, 27.88], [0.9, 4.16, 27.27], [0.67, 2.49, 26.25], [2.54, 1.76, 26.15], [0.93, 14.02, 44.45], [2.83, 10.75, 43.78], [0.94, 11.31, 43.93], [2.83, 12.6, 42.74], [0.94, 13.04, 42.82], [2.83, 9.95, 42.17], [2.83, 11.5, 40.83], [0.94, 12.31, 40.89], [2.83, 9.97, 39.53], [0.94, 13.15, 39.06], [2.83, 12.62, 39.01], [0.94, 11.37, 37.79], [2.83, 10.84, 37.74], [0.94, 14.02, 37.27], [0.94, 12.53, 35.93], [2.83, 11.7, 35.93], [0.94, 14.02, 34.59], [2.83, 10.84, 34.12], [0.94, 11.37, 34.08], [2.83, 12.62, 32.85], [0.94, 13.15, 32.81], [2.83, 9.97, 32.33], [2.88, 11.48, 30.98], [0.99, 12.32, 31.0], [3.02, 9.95, 29.7], [1.0, 13.18, 29.18], [2.93, 12.65, 29.14], [1.13, 11.34, 28.02], [3.02, 10.84, 27.88], [0.98, 14.0, 27.27], [1.2, 12.33, 26.25], [3.12, 11.6, 26.15]], "relaxed_positions_A": [[1.9, 1.1, 6.75], [0.0, 2.19, 7.81], [0.0, 0.0, 8.38], [0.0, 2.19, 10.07], [1.89, 3.28, 10.63], [1.89, 1.09, 11.69], [1.89, 3.28, 13.05], [1.89, 1.09, 14.09], [0.0, 2.19, 14.65], [1.89, 1.09, 16.36], [0.0, 2.19, 16.92], [0.0, 0.0, 17.97], [0.09, 2.16, 19.36], [2.01, 3.24, 20.37], [2.05, 1.04, 21.0], [2.08, 3.22, 22.57], [2.15, 1.12, 23.35], [0.37, 2.42, 24.25], [0.0, 4.38, 6.75], [1.89, 5.46, 7.81], [1.89, 3.28, 8.38], [1.89, 5.47, 10.07], [3.79, 6.56, 10.63], [0.0, 4.37, 11.69], [3.79, 6.56, 13.05], [0.0, 4.37, 14.09], [1.89, 5.46, 14.65], [3.79, 4.37, 16.36], [1.89, 5.46, 16.92], [1.89, 3.28, 17.97], [1.93, 5.48, 19.33], [3.75, 6.59, 20.35], [0.11, 4.39, 20.9], [3.7, 6.59, 22.61], [0.1, 4.41, 23.1], [1.97, 5.35, 24.07], [1.9, 7.65, 6.75], [0.0, 8.74, 7.81], [0.0, 6.56, 8.38], [0.0, 8.74, 10.07], [1.89, 9.84, 10.63], [1.89, 7.65, 11.69], [1.89, 9.84, 13.05], [1.89, 7.65, 14.09], [0.0, 8.74, 14.65], [1.89, 7.65, 16.36], [0.0, 8.74, 16.92], [0.0, 6.56, 17.97], [3.73, 8.74, 19.33], [1.74, 9.84, 20.45], [1.84, 7.68, 20.97], [1.64, 9.85, 22.8], [1.75, 7.6, 23.24], [3.42, 8.62, 24.45], [0.0, 10.93, 6.75], [1.89, 12.02, 7.81], [1.89, 9.84, 8.38], [1.89, 12.02, 10.07], [3.79, 13.12, 10.63], [0.0, 10.93, 11.69], [3.79, 13.12, 13.05], [0.0, 10.93, 14.09], [1.89, 12.02, 14.65], [3.79, 10.93, 16.36], [1.89, 12.02, 16.92], [1.89, 9.84, 17.97], [1.8, 12.0, 19.36], [3.67, 13.08, 20.37], [3.62, 10.88, 21.0], [3.6, 13.05, 22.57], [3.52, 10.95, 23.34], [1.51, 12.25, 24.25], [1.9, 14.21, 6.75], [0.0, 15.3, 7.81], [0.0, 13.12, 8.38], [0.0, 15.3, 10.07], [1.89, 16.39, 10.63], [1.89, 14.21, 11.69], [1.89, 16.39, 13.05], [1.89, 14.21, 14.09], [0.0, 15.3, 14.65], [1.89, 14.21, 16.36], [0.0, 15.3, 16.92], [0.0, 13.12, 17.97], [3.75, 15.32, 19.33], [1.93, 16.43, 20.36], [1.78, 14.23, 20.9], [1.98, 16.43, 22.61], [1.79, 14.24, 23.1], [3.71, 15.18, 24.07], [0.0, 17.49, 6.75], [1.89, 18.58, 7.81], [1.89, 16.39, 8.38], [1.89, 18.58, 10.07], [3.79, 0.0, 10.63], [0.0, 17.49, 11.69], [3.79, 19.67, 13.05], [0.0, 17.49, 14.09], [1.89, 18.58, 14.65], [3.79, 17.49, 16.36], [1.89, 18.58, 16.92], [1.89, 16.39, 17.97], [1.94, 18.58, 19.33], [0.15, 19.67, 20.45], [0.06, 17.51, 20.97], [0.25, 0.01, 22.81], [0.15, 17.43, 23.25], [2.25, 18.45, 24.45], [2.83, 9.11, 44.39], [0.94, 5.84, 43.71], [2.83, 6.4, 43.87], [0.94, 7.69, 42.68], [2.83, 8.13, 42.76], [0.94, 5.04, 42.1], [0.94, 6.58, 40.76], [2.83, 7.4, 40.82], [0.94, 5.06, 39.47], [2.83, 8.24, 39.0], [0.94, 7.71, 38.95], [2.83, 6.45, 37.72], [0.94, 5.93, 37.68], [2.83, 9.1, 37.21], [2.83, 7.61, 35.87], [0.94, 6.78, 35.87], [2.83, 9.1, 34.53], [0.94, 5.93, 34.06], [2.83, 6.45, 34.01], [0.94, 7.71, 32.79], [2.83, 8.24, 32.74], [0.94, 5.06, 32.27], [0.99, 6.54, 30.9], [2.88, 7.37, 30.94], [1.01, 5.06, 29.53], [2.95, 8.23, 29.16], [1.05, 7.71, 29.07], [2.98, 6.42, 27.86], [1.08, 5.94, 27.68], [2.94, 9.1, 27.35], [3.08, 7.6, 26.18], [1.16, 6.95, 26.04], [2.83, 18.95, 44.39], [0.94, 15.68, 43.71], [2.83, 16.23, 43.87], [0.94, 17.52, 42.68], [2.83, 17.96, 42.76], [0.94, 14.88, 42.1], [0.94, 16.42, 40.76], [2.83, 17.23, 40.82], [0.94, 14.9, 39.47], [2.83, 18.07, 39.0], [0.94, 17.55, 38.95], [2.83, 16.29, 37.72], [0.94, 15.76, 37.68], [2.83, 18.94, 37.21], [2.83, 17.45, 35.87], [0.94, 16.62, 35.87], [2.83, 18.94, 34.53], [0.94, 15.76, 34.06], [2.83, 16.29, 34.01], [0.94, 17.54, 32.79], [2.83, 18.07, 32.74], [0.94, 14.9, 32.27], [0.89, 16.38, 30.9], [2.78, 17.21, 30.94], [0.87, 14.9, 29.52], [2.71, 18.07, 29.16], [0.83, 17.55, 29.07], [2.69, 16.26, 27.85], [0.8, 15.78, 27.68], [2.72, 18.93, 27.35], [2.59, 17.44, 26.17], [0.71, 16.78, 26.04], [0.94, 4.19, 44.39], [2.83, 0.92, 43.71], [0.94, 1.48, 43.87], [2.83, 2.77, 42.68], [0.94, 3.21, 42.76], [2.83, 0.12, 42.1], [2.83, 1.67, 40.76], [0.94, 2.48, 40.82], [2.83, 0.14, 39.47], [0.94, 3.32, 39.0], [2.83, 2.79, 38.95], [0.94, 1.54, 37.72], [2.83, 1.01, 37.68], [0.94, 4.18, 37.21], [0.94, 2.69, 35.87], [2.83, 1.86, 35.87], [0.94, 4.18, 34.53], [2.83, 1.01, 34.06], [0.94, 1.54, 34.01], [2.83, 2.79, 32.79], [0.94, 3.32, 32.74], [2.83, 0.14, 32.27], [2.78, 1.65, 30.92], [0.88, 2.5, 30.92], [2.64, 0.13, 29.62], [0.87, 3.34, 29.12], [2.73, 2.81, 29.06], [0.75, 1.51, 27.94], [2.64, 1.0, 27.82], [0.9, 4.18, 27.19], [0.67, 2.49, 26.19], [2.53, 1.74, 26.04], [0.94, 14.03, 44.39], [2.83, 10.76, 43.71], [0.94, 11.31, 43.87], [2.83, 12.6, 42.68], [0.94, 13.04, 42.76], [2.83, 9.96, 42.1], [2.83, 11.5, 40.76], [0.94, 12.31, 40.82], [2.83, 9.98, 39.47], [0.94, 13.16, 39.0], [2.83, 12.63, 38.95], [0.94, 11.37, 37.72], [2.83, 10.85, 37.68], [0.94, 14.02, 37.21], [0.94, 12.53, 35.87], [2.83, 11.7, 35.87], [0.94, 14.02, 34.53], [2.83, 10.84, 34.06], [0.94, 11.37, 34.01], [2.83, 12.63, 32.79], [0.94, 13.16, 32.74], [2.83, 9.98, 32.27], [2.88, 11.48, 30.92], [0.99, 12.34, 30.92], [3.02, 9.96, 29.63], [1.0, 13.17, 29.12], [2.93, 12.65, 29.06], [1.13, 11.35, 27.94], [3.03, 10.84, 27.82], [0.98, 14.02, 27.19], [1.21, 12.33, 26.19], [3.13, 11.58, 26.05]], "largest_force_eV_per_A": 0.039}, "run_times": ["structure search with the learned potential PET-MAD and D3 (236 atoms): 662 s on 16 vCPUs (AMD EPYC).", "r²SCAN+rVV10 potentials and edges of a bulk crystal in our DFT code, 2 runs (6 to 16 atoms): 11 to 15 s each on 16 vCPUs (AMD EPYC, Intel Xeon).", "HSE06 band edges of a bulk crystal in our DFT code, 2 runs (6 to 16 atoms): 9 to 21 s each on 16 vCPUs (AMD EPYC, Intel Xeon).", "r²SCAN+rVV10 relaxation of a slab in our DFT code, 5 runs (108 to 236 atoms): 101 to 959 s each on 16 vCPUs (AMD EPYC, Intel Xeon).", "r²SCAN+rVV10 single point of a slab in our DFT code, 5 runs (108 to 236 atoms): 94 to 401 s each on 16 vCPUs (AMD EPYC, Intel Xeon)."]}